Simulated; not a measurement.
{"series": "Interstitials diffusing along the Σ5 (210)[001] symmetric tilt boundary of RuAl (CsCl type)", "what_changes": "the moving element", "about": "These values are gathered from the members' own records, and the series may have further members that aren't given here. A pair of members is compared in the methods that have both. The methods disagree on it if two put it in opposite orders, each by more than any stated margin, and it's otherwise too close to tell if one is within that margin. Signs are counted likewise. A percentage is null where the mean size is within the margin. Agreement between methods doesn't show that they're right.", "quantities": [{"quantity": "migration barrier in the easiest direction, in eV", "methods_and_checks": ["r²SCAN forms and saddles in the DFT code, from a learned potential's search, with the other methods as single points on those structures, scaled to their own lattices. They're at 0 K, with one defect in a small periodic cell. Each migration barrier counts from the lowest state in its own cell, so a boundary that binds the mover can have a higher one than the crystal and still carry more. A migration barrier leaves out the cost of forming the defect. Antisites weren't sought beside a guest, while one of the host's own defects stands for any small group that was found with that atom less or more. Too few measurements could be compared to pass or fail our migration barriers in conducting compounds. The mean error of r²SCAN was 1.56 eV for 3 loosely measured activation energies of guests in films of TiN (205% of their size, with all of ours too high). Such measurements disagree widely, and a film may have open gaps between its grains."], "members": [{"member": "H as an interstitial", "r²SCAN": 0.28, "PBEsol": 0.32, "RPBE": 0.26}, {"member": "B as an interstitial", "r²SCAN": 0.78, "PBEsol": 0.89, "RPBE": 0.72}, {"member": "C as an interstitial", "r²SCAN": 0.78, "PBEsol": 0.81, "RPBE": 0.74}, {"member": "N as an interstitial", "r²SCAN": 0.51, "PBEsol": 0.46, "RPBE": 0.35}, {"member": "O as an interstitial", "r²SCAN": 0.35, "PBEsol": 0.28, "RPBE": 0.27}, {"member": "F as an interstitial", "r²SCAN": 0.08, "PBEsol": 0.21, "RPBE": 0.14}, {"member": "the Al interstitial", "note": "In the perfect crystal its lowest form is Al on Ru and what that has displaced, which in r²SCAN is 0.44 eV under the lowest listed one with no antisite.", "r²SCAN": 1.16, "PBEsol": 1.33, "RPBE": 1.21}, {"member": "the Ru interstitial", "note": "At the boundary its lowest form is Ru on Al and what that has displaced, which in r²SCAN is 0.18 eV under the lowest listed one with no antisite. For the Ru interstitial, at the boundary: its lowest form has an atom on another element's site, and might come apart.", "r²SCAN": 0.95, "PBEsol": 0.97, "RPBE": 0.82}], "agreement": {"margin": 0.05, "all methods": {"on_each_member's_sign": {"agree": 8, "disagree": 0}, "on_each_pair's_order": {"agree": 26, "disagree": 0, "too_close_to_tell": 2}}, "PBEsol against r²SCAN": {"on_each_member's_sign": {"agree": 8, "disagree": 0}, "on_each_pair's_order": {"agree": 26, "disagree": 0, "too_close_to_tell": 2}, "mean_difference": 0.0475, "mean_absolute_difference_as_percent_of_the_mean_size": 12.7, "mean_absolute_difference_in_changes_between_members_as_percent_of_their_mean_size": 22.9}, "RPBE against r²SCAN": {"on_each_member's_sign": {"agree": 8, "disagree": 0}, "on_each_pair's_order": {"agree": 26, "disagree": 0, "too_close_to_tell": 2}, "mean_difference": -0.0475, "mean_absolute_difference_as_percent_of_the_mean_size": 12.3, "mean_absolute_difference_in_changes_between_members_as_percent_of_their_mean_size": 21.2}}}, {"quantity": "segregation energy of the lowest state, in eV (negative where it's bound)", "methods_and_checks": [{"for": ["H as an interstitial", "B as an interstitial", "C as an interstitial", "N as an interstitial", "O as an interstitial", "F as an interstitial", "the Ru interstitial"], "about": "r²SCAN forms and saddles in the DFT code, from a learned potential's search, with the other methods as single points on those structures, scaled to their own lattices. They're at 0 K, with one defect in a small periodic cell. Each migration barrier counts from the lowest state in its own cell, so a boundary that binds the mover can have a higher one than the crystal and still carry more. A migration barrier leaves out the cost of forming the defect. Antisites weren't sought beside a guest, while one of the host's own defects stands for any small group that was found with that atom less or more. Too few measurements could be compared to pass or fail our migration barriers in conducting compounds. The mean error of r²SCAN was 1.56 eV for 3 loosely measured activation energies of guests in films of TiN (205% of their size, with all of ours too high). Such measurements disagree widely, and a film may have open gaps between its grains."}, {"for": ["the Al interstitial"], "about": "r²SCAN forms and saddles in the DFT code, from a learned potential's search, with the other methods as single points on those structures, scaled to their own lattices. They're at 0 K, with one defect in a small periodic cell. Each migration barrier counts from the lowest state in its own cell, so a boundary that binds the mover can have a higher one than the crystal and still carry more. A migration barrier leaves out the cost of forming the defect. Antisites weren't sought beside a guest, while one of the host's own defects stands for any small group that was found with that atom less or more. Too few measurements could be compared to pass or fail our migration barriers in conducting compounds. The mean error of r²SCAN was 1.56 eV for 3 loosely measured activation energies of guests in films of TiN (205% of their size, with all of ours too high). Such measurements disagree widely, and a film may have open gaps between its grains. The perfect crystal's energy, from which a segregation energy counts, is corrected to a cell of 432 sites, by r²SCAN's change there, in every method. "}], "members": [{"member": "H as an interstitial", "r²SCAN": -0.41, "PBEsol": -0.46, "RPBE": -0.4}, {"member": "B as an interstitial", "r²SCAN": -1.2, "PBEsol": -1.34, "RPBE": -1.14}, {"member": "C as an interstitial", "r²SCAN": -0.61, "PBEsol": -0.67, "RPBE": -0.63}, {"member": "N as an interstitial", "r²SCAN": -0.13, "PBEsol": -0.16, "RPBE": -0.13}, {"member": "O as an interstitial", "r²SCAN": -0.73, "PBEsol": -0.86, "RPBE": -0.88}, {"member": "F as an interstitial", "r²SCAN": -1.77, "PBEsol": -2.0, "RPBE": -1.82}, {"member": "the Al interstitial", "note": "In the perfect crystal its lowest form is Al on Ru and what that has displaced, which in r²SCAN is 0.44 eV under the lowest listed one with no antisite. For the Al interstitial, in the perfect crystal: its lowest form has an atom on another element's site, and might come apart. For the Al interstitial, in the perfect crystal: its route in any direction passes a form with an atom on another element's site, and such routes weren't sought systematically.", "r²SCAN": -3.17, "PBEsol": -3.69, "RPBE": -3.33}, {"member": "the Ru interstitial", "note": "At the boundary its lowest form is Ru on Al and what that has displaced, which in r²SCAN is 0.18 eV under the lowest listed one with no antisite. For the Ru interstitial, at the boundary: its lowest form has an atom on another element's site, and might come apart.", "r²SCAN": -2.63, "PBEsol": -3.17, "RPBE": -2.76}], "agreement": {"margin": 0.05, "all methods": {"on_each_member's_sign": {"agree": 8, "disagree": 0}, "on_each_pair's_order": {"agree": 28, "disagree": 0}}, "PBEsol against r²SCAN": {"on_each_member's_sign": {"agree": 8, "disagree": 0}, "on_each_pair's_order": {"agree": 28, "disagree": 0}, "mean_difference": -0.213, "mean_absolute_difference_as_percent_of_the_mean_size": 16.0, "mean_absolute_difference_in_changes_between_members_as_percent_of_their_mean_size": 17.7}, "RPBE against r²SCAN": {"on_each_member's_sign": {"agree": 8, "disagree": 0}, "on_each_pair's_order": {"agree": 28, "disagree": 0}, "mean_difference": -0.055, "mean_absolute_difference_as_percent_of_the_mean_size": 5.4, "mean_absolute_difference_in_changes_between_members_as_percent_of_their_mean_size": 7.6}}}, {"quantity": "migration barrier in the easiest direction less the perfect crystal's, in eV", "methods_and_checks": ["r²SCAN forms and saddles in the DFT code, from a learned potential's search, with the other methods as single points on those structures, scaled to their own lattices. They're at 0 K, with one defect in a small periodic cell. Each migration barrier counts from the lowest state in its own cell, so a boundary that binds the mover can have a higher one than the crystal and still carry more. A migration barrier leaves out the cost of forming the defect. Antisites weren't sought beside a guest, while one of the host's own defects stands for any small group that was found with that atom less or more. Too few measurements could be compared to pass or fail our migration barriers in conducting compounds. The mean error of r²SCAN was 1.56 eV for 3 loosely measured activation energies of guests in films of TiN (205% of their size, with all of ours too high). Such measurements disagree widely, and a film may have open gaps between its grains."], "members": [{"member": "H as an interstitial", "r²SCAN": 0.08, "PBEsol": 0.13, "RPBE": 0.07}, {"member": "B as an interstitial", "r²SCAN": -0.6, "PBEsol": -0.48, "RPBE": -0.57}, {"member": "C as an interstitial", "r²SCAN": -0.93, "PBEsol": -0.92, "RPBE": -0.81}, {"member": "N as an interstitial", "r²SCAN": -1.47, "PBEsol": -1.34, "RPBE": -1.29}, {"member": "O as an interstitial", "r²SCAN": -1.24, "PBEsol": -1.1, "RPBE": -0.99}, {"member": "F as an interstitial", "r²SCAN": -0.04, "PBEsol": 0.09, "RPBE": 0.04}, {"member": "the Al interstitial", "note": "In the perfect crystal its lowest form is Al on Ru and what that has displaced, which in r²SCAN is 0.44 eV under the lowest listed one with no antisite. For the Al interstitial, in the perfect crystal: its lowest form has an atom on another element's site, and might come apart. For the Al interstitial, in the perfect crystal: its route in any direction passes a form with an atom on another element's site, and such routes weren't sought systematically.", "r²SCAN": 0.63, "PBEsol": 1.0, "RPBE": 0.83}, {"member": "the Ru interstitial", "note": "At the boundary its lowest form is Ru on Al and what that has displaced, which in r²SCAN is 0.18 eV under the lowest listed one with no antisite. For the Ru interstitial, at the boundary: its lowest form has an atom on another element's site, and might come apart.", "r²SCAN": 0.88, "PBEsol": 0.9, "RPBE": 0.76}], "agreement": {"margin": 0.05, "all methods": {"on_each_member's_sign": {"agree": 7, "disagree": 0, "too_close_to_tell": 1}, "on_each_pair's_order": {"agree": 26, "disagree": 1, "too_close_to_tell": 1}}, "PBEsol against r²SCAN": {"on_each_member's_sign": {"agree": 7, "disagree": 0, "too_close_to_tell": 1}, "on_each_pair's_order": {"agree": 26, "disagree": 1, "too_close_to_tell": 1}, "mean_difference": 0.121, "mean_absolute_difference_as_percent_of_the_mean_size": 16.5, "mean_absolute_difference_in_changes_between_members_as_percent_of_their_mean_size": 11.5}, "RPBE against r²SCAN": {"on_each_member's_sign": {"agree": 7, "disagree": 0, "too_close_to_tell": 1}, "on_each_pair's_order": {"agree": 26, "disagree": 1, "too_close_to_tell": 1}, "mean_difference": 0.0912, "mean_absolute_difference_as_percent_of_the_mean_size": 16.9, "mean_absolute_difference_in_changes_between_members_as_percent_of_their_mean_size": 14.1}}}, {"quantity": "activation energy of that mover's dilute flux in the easiest direction less the perfect crystal's, in eV (with the segregation energy counted)", "methods_and_checks": [{"for": ["H as an interstitial", "B as an interstitial", "C as an interstitial", "N as an interstitial", "O as an interstitial", "F as an interstitial", "the Ru interstitial"], "about": "r²SCAN forms and saddles in the DFT code, from a learned potential's search, with the other methods as single points on those structures, scaled to their own lattices. They're at 0 K, with one defect in a small periodic cell. Each migration barrier counts from the lowest state in its own cell, so a boundary that binds the mover can have a higher one than the crystal and still carry more. A migration barrier leaves out the cost of forming the defect. Antisites weren't sought beside a guest, while one of the host's own defects stands for any small group that was found with that atom less or more. Too few measurements could be compared to pass or fail our migration barriers in conducting compounds. The mean error of r²SCAN was 1.56 eV for 3 loosely measured activation energies of guests in films of TiN (205% of their size, with all of ours too high). Such measurements disagree widely, and a film may have open gaps between its grains."}, {"for": ["the Al interstitial"], "about": "r²SCAN forms and saddles in the DFT code, from a learned potential's search, with the other methods as single points on those structures, scaled to their own lattices. They're at 0 K, with one defect in a small periodic cell. Each migration barrier counts from the lowest state in its own cell, so a boundary that binds the mover can have a higher one than the crystal and still carry more. A migration barrier leaves out the cost of forming the defect. Antisites weren't sought beside a guest, while one of the host's own defects stands for any small group that was found with that atom less or more. Too few measurements could be compared to pass or fail our migration barriers in conducting compounds. The mean error of r²SCAN was 1.56 eV for 3 loosely measured activation energies of guests in films of TiN (205% of their size, with all of ours too high). Such measurements disagree widely, and a film may have open gaps between its grains. The perfect crystal's energy, from which a segregation energy counts, is corrected to a cell of 432 sites, by r²SCAN's change there, in every method. "}], "members": [{"member": "H as an interstitial", "r²SCAN": -0.32, "PBEsol": -0.33, "RPBE": -0.33}, {"member": "B as an interstitial", "r²SCAN": -1.8, "PBEsol": -1.83, "RPBE": -1.71}, {"member": "C as an interstitial", "r²SCAN": -1.54, "PBEsol": -1.59, "RPBE": -1.44}, {"member": "N as an interstitial", "r²SCAN": -1.59, "PBEsol": -1.5, "RPBE": -1.42}, {"member": "O as an interstitial", "r²SCAN": -1.97, "PBEsol": -1.96, "RPBE": -1.87}, {"member": "F as an interstitial", "r²SCAN": -1.81, "PBEsol": -1.91, "RPBE": -1.78}, {"member": "the Al interstitial", "note": "In the perfect crystal its lowest form is Al on Ru and what that has displaced, which in r²SCAN is 0.44 eV under the lowest listed one with no antisite. For the Al interstitial, in the perfect crystal: its lowest form has an atom on another element's site, and might come apart. For the Al interstitial, in the perfect crystal: its route in any direction passes a form with an atom on another element's site, and such routes weren't sought systematically.", "r²SCAN": -2.54, "PBEsol": -2.69, "RPBE": -2.5}, {"member": "the Ru interstitial", "note": "At the boundary its lowest form is Ru on Al and what that has displaced, which in r²SCAN is 0.18 eV under the lowest listed one with no antisite. For the Ru interstitial, at the boundary: its lowest form has an atom on another element's site, and might come apart.", "r²SCAN": -1.75, "PBEsol": -2.27, "RPBE": -2.01}], "agreement": {"margin": 0.05, "all methods": {"on_each_member's_sign": {"agree": 8, "disagree": 0}, "on_each_pair's_order": {"agree": 22, "disagree": 2, "too_close_to_tell": 4}}, "PBEsol against r²SCAN": {"on_each_member's_sign": {"agree": 8, "disagree": 0}, "on_each_pair's_order": {"agree": 22, "disagree": 2, "too_close_to_tell": 4}, "mean_difference": -0.095, "mean_absolute_difference_as_percent_of_the_mean_size": 7.2, "mean_absolute_difference_in_changes_between_members_as_percent_of_their_mean_size": 29.1}, "RPBE against r²SCAN": {"on_each_member's_sign": {"agree": 8, "disagree": 0}, "on_each_pair's_order": {"agree": 23, "disagree": 2, "too_close_to_tell": 3}, "mean_difference": 0.0325, "mean_absolute_difference_as_percent_of_the_mean_size": 6.0, "mean_absolute_difference_in_changes_between_members_as_percent_of_their_mean_size": 20.8}}}]}